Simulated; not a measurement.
{"series": "Diffusion of the host's own atoms along grain boundaries of Co (fcc)", "what_changes": "the boundary", "about": "These values are gathered from the members' own records, and the series may have further members that aren't given here. A pair of members is compared in the methods that have both. The methods disagree on it if two put it in opposite orders, each by more than any stated margin, and it's otherwise too close to tell if one is within that margin. Signs are counted likewise. A percentage is null where the mean size is within the margin. Agreement between methods doesn't show that they're right.", "quantities": [{"quantity": "activation energy in the easiest direction, in eV", "methods_and_checks": ["Each activation energy counts from the lowest state in its own cell, so a boundary that binds the mover can have a higher one than the crystal and still carry more. H, B, C, N and O were made to travel only as interstitials. This sort missed its lab check, of activation energies in metals. Differences between guests in one metal were off by 0.41 eV, or 148% of their measured size. Differences between metals' self-diffusion were off by 0.50 eV, or 54% of their measured size. Most guests' measurements are of the triple product, which includes segregation, and were compared with the route's top over the guest in the perfect crystal. The median of three of our higher-energy boundaries stood for a polycrystal. Each was taken in its easiest direction, though a real polycrystal needs the harder ones too."], "members": [{"member": "Σ3 (111)[1-10] symmetric tilt boundary"}, {"member": "Σ11 (113)[1-10] symmetric tilt boundary"}, {"member": "Σ3 (112)[1-10] symmetric tilt boundary"}, {"member": "Σ9 (221)[1-10] symmetric tilt boundary"}, {"member": "Σ5 (310)[001] symmetric tilt boundary"}]}, {"quantity": "activation energy in the easiest direction less the perfect crystal's, in eV", "methods_and_checks": ["Each activation energy counts from the lowest state in its own cell, so a boundary that binds the mover can have a higher one than the crystal and still carry more. H, B, C, N and O were made to travel only as interstitials. This sort missed its lab check, of activation energies in metals. Differences between guests in one metal were off by 0.41 eV, or 148% of their measured size. Differences between metals' self-diffusion were off by 0.50 eV, or 54% of their measured size. Most guests' measurements are of the triple product, which includes segregation, and were compared with the route's top over the guest in the perfect crystal. The median of three of our higher-energy boundaries stood for a polycrystal. Each was taken in its easiest direction, though a real polycrystal needs the harder ones too."], "members": [{"member": "Σ3 (111)[1-10] symmetric tilt boundary"}, {"member": "Σ11 (113)[1-10] symmetric tilt boundary"}, {"member": "Σ3 (112)[1-10] symmetric tilt boundary"}, {"member": "Σ9 (221)[1-10] symmetric tilt boundary"}, {"member": "Σ5 (310)[001] symmetric tilt boundary"}]}]}